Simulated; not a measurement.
{"property": "local vibrational modes of a defect", "host": "4H-SiC", "formula": "SiC", "defect": "Al on a site of Si paired with an interstitial O", "symbol": "Al_Si–O_i", "charge": "-1", "space_group_of_the_host": "P6_3mc", "series": ["Local modes of an interstitial O paired with another defect, in 4H-SiC", "Local modes of Al_Si–O_i in 4H-SiC, by charge", "Local modes of Al_Si–O_i(-1) across hosts"], "method": "Every value is calculated by DFT, and not measured, in the plane-wave PAW program VASP 6.6.1, and is in the meta-GGA r²SCAN unless it's under another method's name. The cell has 96 sites, on the lattice of r²SCAN in our DFT code, with one mean-value k-point, a cutoff of 500 eV and the PAW files Al, C_GW_new, O_GW_new and Si. Its charge has a uniform background, and its forces no correction for that. Each run began with a rough one in PBEsol, from neutral atoms, whose mismatch in charge can set off a BRMIX warning there. The form and spin that it starts from were the lowest at this charge in HSE06, in a search of many sites, shapes and spins in our DFT code, on an earlier build, in which this charge is stable for some Fermi levels. That leaves out states whose carrier spreads into the host's bands. Such a search misses a lower form in about 4% of cases. r²SCAN relaxed that start, and moved the light atom (O#1) by ±0.02 Å along three axes. The other force constants began as the perfect supercell's in r²SCAN, with guessed springs for new bonds. Those that a local mode needs were then calculated, by further moves along it, until at least 95% of it lay along calculated moves. That analysis is by our own code. To compare methods, the screened hybrid HSE06 and the GGAs PBEsol and RPBE were each set to relax the defect in that cell, and to move it there along the highest of those modes, up to three (only the highest of a degenerate set), allowing for a small change in their shape. All keep that one lattice. Each method's own would change its values. There is no dispersion term, spin–orbit coupling, temperature or zero-point expansion of the lattice.", "lab_check": "For modes of heavier atoms, r²SCAN passed a check against 45 measured lines in semiconductors, with none in an oxide. It found no mode for one. Its harmonic values of the rest were 2.0% off on average and 9% at worst, and its changes between defects in one host were 8% off, with the right sign in 269 of the 270 that were over 3%. HSE06 was about 2% off, and PBEsol and RPBE 3 to 4% too low. Over both H and heavier atoms, 45 isotope shifts were 4.6% off. Most of the measured lines were read in abstracts, reviews and tables, and no mode in a gap of the host's bands was among them.", "known_error": "In 95 defects in oxides, nitrides and other crystals with wide gaps, a cell of about twice this size changed local modes by 0.5% on average and 2.6% at most, but for one that relaxed otherwise. A 2×2×2 k-mesh changed those of about 120 defects by 0.2% on average and 3% at most. Harder PAW files at 950 eV changed 115 defects' modes by 0.5% on average and 7% at most. Moving every atom changed three defects' by at most 0.2%. A mode near a band's edge can count as local in one cell and not in another, and one can be missed if it's weakly localised, above all in a gap, or if it lies mostly on a displaced neighbour. Under 1,000 cm⁻¹ HSE06's values, which come from its forces, are now and then rough. ", "definitions": "A local mode here lies outside the perfect crystal's phonon bands (over 1% above their top, or in a gap and 2.5% clear of them), and has at least 30% of its kinetic energy on the light atoms and their neighbours. The defect's other atoms may have modes of their own, which are given apart, and only where they were calculated and lie over 2% above the bands. The point group is that of the atoms within about 3 Å of the defect, to 0.05 Å. Modes that it makes degenerate are given as one, at their mean, since the cell's shape and its k-points can split them, and can lower the point group too. Wavenumbers are harmonic unless they're called anharmonic, and are for each element's commonest isotope. Whether a mode shows in infrared absorption or Raman scattering isn't calculated. A light atom's force constants and own wavenumbers are with every other atom held, along its three principal axes, and aren't lines of a spectrum. Its quartiles are those of the wavenumbers among which its kinetic energy along that axis is shared once all atoms move. Inside the host's bands these are rough, since they rest mostly on the perfect crystal's force constants, and are no sharp lines. A small v is a vacancy.", "structure_in_r²SCAN": {"shape": "One Al lies on a 4-fold site of Si, with 4 C at 1.99 to 2.07 Å and 1 O at 2.18 Å. One O lies between the sites, with 1 C at 1.42 Å, 1 Si at 1.60 Å and 1 Al at 2.18 Å. Those two atoms are 2.18 Å apart. Of the host's other atoms, these have drawn apart: C–Si from 1.89 to 2.79 Å.", "point_group": "Cs", "atoms_Å": {"O#1": "0.000 0.000 0.000", "C#2": "-0.002 1.034 -0.968", "Si#3": "-0.001 -1.600 -0.036", "Al#4": "-0.001 0.510 2.122"}, "largest_force_left_eV/Å": 0.007}, "electrons_in_r²SCAN": {"net_spin_μB": 0, "least_gap_within_one_spin_at_the_k_point_eV": 3.06, "energies_of_other_net_spins_above_it_unrelaxed_eV": {"2 μB": 3.04}}, "top_of_the_host's_phonon_bands_in_r²SCAN": "956 cm⁻¹, from the force constants of a perfect cell of 160 sites. Those lack the long-range field of the longest longitudinal optical waves, which may lie higher, or in a gap. Without that field a gap among the optical bands can also close, and a mode in it then isn't listed.", "local_modes": [{"r²SCAN_wavenumber_cm⁻¹": 1250, "degeneracy": 1, "lies": "31% above the host's phonon bands", "motion": "O#1 moves to and fro between C#2 and Si#3, lengthening one distance as it shortens the other: an asymmetric stretch.", "shares_of_its_kinetic_energy": {"O#1": 0.65, "C#2": 0.26, "Si#3": 0.06}, "moves_for_a_longest_of_1": {"O#1": "0.00 -0.93 0.37", "C#2": "-0.01 0.49 -0.54", "Si#3": "0.00 0.23 0.04"}, "changes_of_bonds_with_those_moves": {"O#1–C#2": 1.66, "O#1–Si#3": -1.16, "O#1–Al#4": -0.14}, "direction_of_O#1's_move": "68° from the c axis", "isotopes_in_r²SCAN": [{"change": "¹⁸O in place of ¹⁶O at O#1", "wavenumber_cm⁻¹": 1205, "shift_cm⁻¹": -45.3}, {"change": "¹³C in place of ¹²C at C#2", "wavenumber_cm⁻¹": 1238, "shift_cm⁻¹": -12.1}], "by_method_cm⁻¹": {"r²SCAN": 1250, "HSE06": 1297, "PBEsol": 1228, "RPBE": 1217}, "methods'_range_as_%_of_their_mean": 6.5}], "light_atoms_in_r²SCAN": [{"atom": "O#1", "neighbours_Å": {"C#2": 1.417, "Si#3": 1.6, "Al#4": 2.182}, "principal_axes": [{"axis": "0.00 0.95 -0.31", "force_constant_eV/Å²": 66.0, "own_wavenumber_cm⁻¹": 1059, "quartiles_cm⁻¹": [610, 1250, 1250]}, {"axis": "0.00 -0.31 -0.95", "force_constant_eV/Å²": 14.4, "own_wavenumber_cm⁻¹": 495, "quartiles_cm⁻¹": [310, 420, 490]}, {"axis": "1.00 0.00 0.00", "force_constant_eV/Å²": 2.77, "own_wavenumber_cm⁻¹": 217, "quartiles_cm⁻¹": [160, 160, 160]}]}], "bonds_by_method_Å": {"O#1–C#2": {"r²SCAN": 1.417, "HSE06": 1.403, "PBEsol": 1.412, "RPBE": 1.423}}, "host_crystal": {"primitive_cell_Å": ["3.0779 0.0000 0.0000", "-1.5390 2.6655 0.0000", "0.0000 0.0000 10.0772"], "supercell_matrices": {"96 sites": [[4, 2, 0], [-2, 2, 0], [1, 2, 1]]}}, "run_times": ["r²SCAN relaxation, force constants and local modes, in VASP, in the small cell (97 atoms): 2,357 s on 16 vCPUs (Intel Xeon).", "HSE06 relaxation and displacements, in VASP, in the small cell (97 atoms): 1,280 s on 32 vCPUs (Intel Xeon).", "PBEsol relaxation and displacements, in VASP, in the small cell (97 atoms): 461 s on 16 vCPUs (AMD EPYC).", "RPBE relaxation and displacements, in VASP, in the small cell (97 atoms): 262 s on 16 vCPUs (Intel Xeon).", "r²SCAN single point at another spin, in VASP, in the small cell (97 atoms): 133 s on 16 vCPUs (AMD EPYC)."]}